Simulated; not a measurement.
{"series": "Ordered monolayers: R–OH → RO* + H*; bare rutile SnO₂(110); 4.66 molecules per nm²", "what_changes": "the tail", "about": "These values are gathered from the members' own records, and the series may have further members that aren't given here. A pair of members is compared in the methods that have both. The methods disagree on it if two put it in opposite orders, each by more than any stated margin, and it's otherwise too close to tell if one is within that margin. Signs are counted likewise. A percentage is null where the mean size is within the margin. Agreement between methods doesn't show that they're right.", "quantities": [{"quantity": "the energy of the equation, per molecule, in eV", "methods_and_checks": ["Plane-wave PAW DFT in VASP 6.6.1, at 0 K with no vibrations. rev-vdW-DF2 relaxed the structures, and r²SCAN+rVV10, optB88-vdW and BEEF-vdW are single points on those. These calculations missed our marks against measured monolayers, as their changes of work function are off by 69 to 87%, mostly too negative, and their energies are unchecked. A second, harder search of 55 random layers found a packing over 0.1 eV lower for 3 of them, by up to 0.3 eV (16%). It moved their changes of work function, which depend strongly on the packing, by about 0.14 eV (12%) on average, and by up to 1.6 eV."], "members": [{"member": "R = butyl", "note": "Protons moved as it relaxed. In each cell the molecules have given 1 to the face, where by the equation they give 2. The values are of the relaxed structure.", "rev-vdW-DF2": -1.69, "r²SCAN+rVV10": -1.91, "optB88-vdW": -1.88, "BEEF-vdW": -1.27}, {"member": "R = phenyl", "note": "The layer closes the slab's gap, so electrons pass between the molecules and the slab. These functionals' gaps are too small, so the change of work function may be far off: for a thiol on SnO₂ that transfer made about 1 eV (40%) of it.", "rev-vdW-DF2": -1.71, "r²SCAN+rVV10": -1.87, "optB88-vdW": -1.92, "BEEF-vdW": -1.19}, {"member": "R = octyl", "note": "Protons moved as it relaxed. In each cell the molecules have given 1 to the face, where by the equation they give 2. The values are of the relaxed structure.", "rev-vdW-DF2": -1.88, "r²SCAN+rVV10": -2.1, "optB88-vdW": -2.21, "BEEF-vdW": -1.29}, {"member": "R = dodecyl", "note": "Protons moved as it relaxed. In each cell the molecules have given 1 to the face, where by the equation they give 2. The values are of the relaxed structure.", "rev-vdW-DF2": -2.26, "r²SCAN+rVV10": -2.47, "optB88-vdW": -2.74, "BEEF-vdW": -1.6}, {"member": "R = octadecyl", "note": "Protons moved as it relaxed. In each cell the molecules have given 1 to the face, where by the equation they give 2. The values are of the relaxed structure.", "rev-vdW-DF2": -2.84, "r²SCAN+rVV10": -3.08, "optB88-vdW": -3.53, "BEEF-vdW": -2.09}], "agreement": {"margin": 0.1, "all methods": {"on_each_member's_sign": {"agree": 5, "disagree": 0}, "on_each_pair's_order": {"agree": 7, "disagree": 0, "too_close_to_tell": 3}}, "r²SCAN+rVV10 against rev-vdW-DF2": {"on_each_member's_sign": {"agree": 5, "disagree": 0}, "on_each_pair's_order": {"agree": 9, "disagree": 0, "too_close_to_tell": 1}, "mean_difference": -0.21, "mean_absolute_difference_as_percent_of_the_mean_size": 10.1, "mean_absolute_difference_in_changes_between_members_as_percent_of_their_mean_size": 6.0}, "optB88-vdW against rev-vdW-DF2": {"on_each_member's_sign": {"agree": 5, "disagree": 0}, "on_each_pair's_order": {"agree": 9, "disagree": 0, "too_close_to_tell": 1}, "mean_difference": -0.38, "mean_absolute_difference_as_percent_of_the_mean_size": 18.3, "mean_absolute_difference_in_changes_between_members_as_percent_of_their_mean_size": 44.6}, "BEEF-vdW against rev-vdW-DF2": {"on_each_member's_sign": {"agree": 5, "disagree": 0}, "on_each_pair's_order": {"agree": 7, "disagree": 0, "too_close_to_tell": 3}, "mean_difference": 0.588, "mean_absolute_difference_as_percent_of_the_mean_size": 28.3, "mean_absolute_difference_in_changes_between_members_as_percent_of_their_mean_size": 28.1}}}, {"quantity": "the change of work function, in eV", "methods_and_checks": ["Plane-wave PAW DFT in VASP 6.6.1, at 0 K with no vibrations. rev-vdW-DF2 relaxed the structures, and r²SCAN+rVV10, optB88-vdW and BEEF-vdW are single points on those. These calculations missed our marks against measured monolayers, as their changes of work function are off by 69 to 87%, mostly too negative, and their energies are unchecked. A second, harder search of 55 random layers found a packing over 0.1 eV lower for 3 of them, by up to 0.3 eV (16%). It moved their changes of work function, which depend strongly on the packing, by about 0.14 eV (12%) on average, and by up to 1.6 eV."], "members": [{"member": "R = butyl", "note": "Protons moved as it relaxed. In each cell the molecules have given 1 to the face, where by the equation they give 2. The values are of the relaxed structure.", "rev-vdW-DF2": -2.18, "r²SCAN+rVV10": -2.24, "optB88-vdW": -2.19, "BEEF-vdW": -2.14}, {"member": "R = phenyl", "note": "The layer closes the slab's gap, so electrons pass between the molecules and the slab. These functionals' gaps are too small, so the change of work function may be far off: for a thiol on SnO₂ that transfer made about 1 eV (40%) of it.", "rev-vdW-DF2": -2.54, "r²SCAN+rVV10": -2.28, "optB88-vdW": -2.52, "BEEF-vdW": -2.42}, {"member": "R = octyl", "note": "Protons moved as it relaxed. In each cell the molecules have given 1 to the face, where by the equation they give 2. The values are of the relaxed structure.", "rev-vdW-DF2": -2.01, "r²SCAN+rVV10": -2.06, "optB88-vdW": -2.01, "BEEF-vdW": -1.96}, {"member": "R = dodecyl", "note": "Protons moved as it relaxed. In each cell the molecules have given 1 to the face, where by the equation they give 2. The values are of the relaxed structure.", "rev-vdW-DF2": -2.13, "r²SCAN+rVV10": -2.18, "optB88-vdW": -2.13, "BEEF-vdW": -2.08}, {"member": "R = octadecyl", "note": "Protons moved as it relaxed. In each cell the molecules have given 1 to the face, where by the equation they give 2. The values are of the relaxed structure.", "rev-vdW-DF2": -2.17, "r²SCAN+rVV10": -2.22, "optB88-vdW": -2.17, "BEEF-vdW": -2.12}], "agreement": {"margin": 0.3, "all methods": {"on_each_member's_sign": {"agree": 5, "disagree": 0}, "on_each_pair's_order": {"agree": 0, "disagree": 0, "too_close_to_tell": 10}}, "r²SCAN+rVV10 against rev-vdW-DF2": {"on_each_member's_sign": {"agree": 5, "disagree": 0}, "on_each_pair's_order": {"agree": 0, "disagree": 0, "too_close_to_tell": 10}, "mean_difference": 0.01, "mean_absolute_difference_as_percent_of_the_mean_size": 4.3, "mean_absolute_difference_in_changes_between_members_as_percent_of_their_mean_size": null}, "optB88-vdW against rev-vdW-DF2": {"on_each_member's_sign": {"agree": 5, "disagree": 0}, "on_each_pair's_order": {"agree": 4, "disagree": 0, "too_close_to_tell": 6}, "mean_difference": 0.002, "mean_absolute_difference_as_percent_of_the_mean_size": 0.3, "mean_absolute_difference_in_changes_between_members_as_percent_of_their_mean_size": null}, "BEEF-vdW against rev-vdW-DF2": {"on_each_member's_sign": {"agree": 5, "disagree": 0}, "on_each_pair's_order": {"agree": 2, "disagree": 0, "too_close_to_tell": 8}, "mean_difference": 0.062, "mean_absolute_difference_as_percent_of_the_mean_size": 2.8, "mean_absolute_difference_in_changes_between_members_as_percent_of_their_mean_size": null}}}]}